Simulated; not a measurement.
{"material": "amorphous Ge₂₅Te₅₂.₅S₂₂.₅", "family": "chalcogenide glasses", "design": {"Ge": 25, "As": 0, "Sb": 0, "Si": 0, "Ga": 0, "chalcogens": {"Te": 70, "S": 30}}, "nominal_atomic_percent": {"Ge": 25, "Te": 52.5, "S": 22.5}, "method": "One small cell of this glass, which a learned potential quenched from the melt. r²SCAN-D3 in the DFT code relaxed the atoms without spin, in a cell whose volume the potential had set, and HSE06 was run on the result. A gap lies between a cell's highest filled and lowest empty levels at Γ. The gap without tail states leaves about four orbitals per hundred atoms out of each band. The formation energy is from the elements' crystals, with no correction. The quench is many orders of magnitude faster than any real melt's, and the glass has no hydrogen or pores, so a deposited film may be denser or lighter. This composition may crystallise or unmix when it is really melted. In tests r²SCAN-D3 lowered the potential's resting cells by 20 to 75 meV/atom, so the potential's structures are approximate.", "check_against_measurements": "None of these values has been checked against measurements.", "atoms_in_the_cell": {"Ge": 20, "S": 18, "Te": 42}, "shows_crystalline_order": false, "formation_energy_ev_per_atom": -0.051, "r2scan_gap_ev": 0.286, "r2scan_gap_without_tail_states_ev": 1.141, "hse06_gap_ev": 0.418, "hse06_gap_without_tail_states_ev": 1.522, "relaxation": {"converged": true, "steps": 13, "energy_change_ev": -2.168, "largest_force_left_ev_per_angstrom": 0.043}, "structure_from_the_learned_potential": {"cubic_cell_side_angstrom": 13.842, "positions_angstrom": {"Ge": [[2.67, 10.294, 8.931], [9.139, 5.831, 11.61], [1.326, 7.033, 8.058], [12.509, 0.514, 6.238], [7.23, 0.306, 8.204], [9.951, 2.703, 7.362], [0.5, 1.072, 9.465], [3.678, 13.667, 9.462], [11.409, 0.177, 0.057], [12.939, 7.609, 6.138], [7.564, 8.907, 12.268], [7.955, 9.587, 2.014], [7.449, 5.387, 8.581], [13.426, 11.768, 13.65], [7.233, 1.069, 0.524], [10.018, 3.376, 0.688], [13.595, 12.452, 9.079], [6.251, 10.826, 10.322], [4.614, 5.457, 9.688], [6.856, 12.047, 4.807]], "S": [[1.35, 7.7, 5.898], [7.222, 6.687, 12.4], [13.153, 13.705, 12.505], [5.52, 9.848, 12.231], [11.713, 13.057, 7.835], [5.841, 6.964, 8.537], [6.267, 3.898, 9.788], [10.685, 1.634, 5.536], [9.344, 6.242, 9.428], [8.989, 9.571, 0.021], [2.217, 8.252, 9.712], [12.94, 7.125, 8.324], [11.828, 2.104, 1.127], [11.728, 3.619, 8.38], [8.947, 1.523, 8.979], [11.713, 12.118, 1.239], [8.284, 9.835, 10.356], [11.008, 6.575, 12.546]], "Te": [[11.786, 9.895, 5.508], [0.55, 6.866, 0.544], [5.599, 0.468, 4.457], [8.73, 7.57, 3.522], [2.453, 11.802, 11.029], [13.375, 13.086, 4.125], [8.21, 2.607, 2.393], [9.169, 3.248, 12.033], [11.592, 5.818, 4.765], [11.859, 10.786, 10.232], [6.212, 13.506, 10.641], [12.243, 2.329, 10.379], [8.722, 11.886, 2.997], [5.163, 10.047, 4.589], [5.456, 5.807, 4.416], [5.579, 13.019, 1.313], [1.456, 5.025, 12.271], [1.064, 11.207, 7.132], [2.593, 1.86, 10.81], [13.172, 9.566, 12.288], [1.664, 5.304, 2.754], [3.971, 6.054, 12.19], [1.528, 9.77, 3.21], [13.527, 3.974, 4.175], [5.078, 10.493, 7.987], [3.569, 3.804, 4.617], [5.33, 1.65, 6.966], [10.671, 5.906, 1.032], [5.79, 2.725, 12.913], [9.284, 8.788, 5.939], [1.68, 0.978, 3.888], [0.854, 1.789, 6.957], [8.222, 12.043, 7.047], [9.051, 13.73, 12.798], [4.225, 3.279, 1.269], [5.291, 9.424, 1.806], [8.219, 4.379, 6.312], [2.509, 4.727, 8.282], [12.978, 8.661, 2.482], [4.971, 6.404, 1.759], [1.932, 11.386, 0.957], [3.09, 0.604, 1.155]]}}, "structure_relaxed_by_dft": {"cubic_cell_side_angstrom": 13.842, "positions_angstrom": {"Ge": [[2.603, 10.153, 8.852], [9.097, 5.807, 11.679], [1.476, 6.816, 8.141], [12.67, 0.882, 5.98], [7.253, 0.283, 8.172], [9.963, 2.7, 7.448], [0.461, 1.14, 9.38], [3.654, 13.595, 9.307], [11.398, 0.066, 0.118], [12.95, 7.466, 6.434], [7.414, 8.966, 12.245], [7.839, 9.596, 2.001], [7.502, 5.413, 8.61], [13.352, 11.588, 13.566], [7.179, 1.141, 0.561], [10.009, 3.323, 0.59], [13.61, 12.616, 8.795], [6.158, 10.813, 10.265], [4.722, 5.531, 9.791], [6.676, 11.915, 4.943]], "S": [[1.336, 7.499, 6.01], [7.183, 6.762, 12.46], [13.207, 13.642, 12.648], [5.335, 9.836, 12.126], [11.894, 13.217, 7.4], [5.907, 6.975, 8.499], [6.357, 3.952, 9.868], [10.711, 1.893, 5.482], [9.354, 6.284, 9.517], [8.782, 9.776, 13.797], [2.489, 8.087, 9.661], [13.144, 6.792, 8.586], [11.876, 2.107, 0.898], [11.63, 3.673, 8.599], [9.026, 1.374, 9.007], [11.768, 11.972, 1.278], [8.178, 9.84, 10.322], [11.028, 6.501, 12.564]], "Te": [[11.768, 9.788, 6.267], [0.523, 7.067, 0.245], [5.652, 0.547, 4.525], [9.208, 7.804, 3.337], [2.356, 11.733, 10.858], [13.452, 13.746, 3.725], [8.331, 2.547, 2.413], [9.058, 3.231, 12.013], [11.563, 5.725, 5.058], [11.642, 11.382, 10.061], [6.16, 13.46, 10.591], [12.211, 2.292, 10.454], [8.437, 11.986, 2.924], [5.364, 9.428, 4.826], [5.235, 5.813, 4.623], [5.779, 13.016, 1.639], [1.316, 5.231, 12.044], [1.033, 11.078, 7.008], [2.485, 1.586, 10.916], [12.807, 9.735, 11.823], [1.393, 5.831, 2.558], [3.95, 5.949, 12.276], [1.509, 10.31, 3.072], [13.392, 4.163, 3.695], [5.005, 10.559, 7.914], [3.538, 3.617, 4.621], [5.395, 1.707, 7.078], [10.651, 5.824, 0.986], [5.463, 2.595, 13.064], [9.227, 8.766, 5.934], [2.406, 0.289, 4.108], [0.858, 2.119, 6.992], [8.299, 12.047, 7.014], [9.0, 13.718, 12.874], [4.002, 3.372, 1.556], [5.183, 9.417, 2.069], [8.309, 4.417, 6.373], [2.788, 4.599, 8.325], [13.153, 8.834, 2.635], [5.258, 5.976, 1.865], [1.99, 11.032, 0.428], [3.136, 0.475, 1.39]]}}, "run_times": ["a learned potential's quench at 0.5 K/ps in LAMMPS, 4 melts to a run, 4 runs (400 atoms): 4,042 to 4,104 s each on 4 vCPUs (Intel Xeon).", "a learned potential's quench of 6 small cells in LAMMPS (80 atoms): 287 s on 4 vCPUs (AMD EPYC).", "r²SCAN-D3 relaxation, 6 runs (80 atoms): 80 to 617 s each on 16 vCPUs (AMD EPYC).", "r²SCAN-D3 single point, 6 runs (80 atoms): 7 to 17 s each on 16 vCPUs (AMD EPYC, Intel Xeon).", "HSE06 single point, 6 runs (80 atoms): 27 to 40 s each on 16 vCPUs (AMD EPYC)."]}